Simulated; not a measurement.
{"formula": "Mo4Mn", "space_group": "I4/m", "property": "orbital make-up of the electronic states", "method": {"name": "r²SCAN, with Löwdin's projections of the states", "program": "our DFT code", "known_error": "In our tests on 61 crystals, our DFT code and VASP agreed within 0.05 eV on a centre and 1 point on a share nine times in ten, but another choice of orbitals often changes a share by 10 to 60% of itself, and typically moves a centre by 0.1 eV, or by 0.3 for an early metal's d and 0.7 for a metal's p."}, "notes": ["Our DFT code projects the states on free atoms' orbitals, made orthogonal by Löwdin's method, and our own script averages over energy, so counts and shares are approximate.", "A shell's centre is the mean energy of the middle 80% of its filled states, over all its element's atoms, and its marks are the means around their 10% and 90% points. Its count includes its share of the bonds, so a formally empty shell has one too.", "Energies are from the Fermi level, and states are counted down to −12 eV, or −17 for Mo 4d. A shell may have gaps between its marks, so its centre is a mean and needn't be a level. Weight in a distant band can pull a mark far out, and the centre too.", "Densities of states are of both spins, and are converged to about 5%, except beside narrow peaks and in dips. Those at the Fermi level are averaged over about 0.1 eV, so beside a steep edge they take in its tail.", "The rest of the states lies in shells that aren't named, such as most elements' outer s, or in no orbital, as between the atoms. Most metals' empty p shells aren't projected on, so their neighbours' counts and shares take in part of that weight.", "The remaining notes are on the crystal's structure and ground state.", "r²SCAN can give a metal moments that are too large, or that the real one lacks, and can choose the wrong order."], "structure": {"cell": {"a": 6.944, "c": 3.164}, "sites": [["Mo", "8h", 0.1963, 0.3937, 0], ["Mn", "2a", 0, 0, 0]], "relaxed_in": "r²SCAN", "starting_structure": "a guess, made by putting other elements into a known structure and scaling its cell"}, "values": {"filled_shells": {"Mo 4d": {"electrons_per_atom": 5.2, "centre_eV": -2.62, "lower_mark_eV": -4.5, "upper_mark_eV": -0.7}, "Mn 3d": {"electrons_per_atom": 5.6, "centre_eV": -2.62, "lower_mark_eV": -4.2, "upper_mark_eV": -0.7}}, "states_at_the_fermi_level_per_eV_per_atom": 0.72, "mean_states_per_eV_per_atom_in_ranges_from_the_fermi_level": {"−1.5 to 0 eV": 0.95, "−0.3 to 0 eV": 0.97, "0 to 0.3 eV": 0.53, "0 to 1.5 eV": 0.71}, "shares_at_the_fermi_level_percent": {"Mo 4d": 70, "Mn 3d": 15, "the rest": 15}, "states_at_the_fermi_level_per_eV_per_atom_of_its_element": {"Mo 4d": 0.63, "Mn 3d": 0.54}}, "ground_state": {"method": "r²SCAN", "program": "our DFT code", "energy_above_hull_meV_per_atom": 70, "magnetic_order": "antiferromagnetic"}, "notes_on_the_results": {"notes": ["Within 1.5 eV of the Fermi level the density of states, per eV and atom and averaged over about 0.1 eV, is highest (1.22) at the lower end of that range. Within 1.5 eV of the Fermi level it is lowest (0.40) at +0.30 eV."]}, "run_times": {"this_property": ["Our DFT code, r²SCAN single point with density of states (10 atoms, 275 k-points, 2,100-point k-mesh for the density of states, spin-polarised): 31 s on 16 vCPUs (AMD EPYC)."]}}